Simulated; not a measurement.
{"series": "A free film of wurtzite (P6₃mc) GaN with (0001) faces, 6 layers of cations thick, in a 2×2 cell, at its crystal's own lattice, with n × (NH2⁻ added on the polarisation's positive face and H⁺ added on its negative one) in the cell", "what_changes": "the number n", "about": "These values are gathered from the members' own records, and the series may have further members that aren't given here. A pair of members is compared in the methods that have both. The methods disagree on it if two put it in opposite orders, each by more than any stated margin, and it's otherwise too close to tell if one is within that margin. Signs are counted likewise. A percentage is null where the mean size is within the margin. Agreement between methods doesn't show that they're right.", "quantities": [{"quantity": "the film's energy over the compound's usual crystal, against free NH3 at 0 K, in meV per cation", "methods_and_checks": ["Single points, in VASP unless another code is named, on r²SCAN+rVV10 structures that the learned potential PET-MAD searched, at 0 K with static nuclei. One-shot HSE06 is HSE06's energy and levels on r²SCAN+rVV10's orbitals, without self-consistency. It hasn't been checked against measurements. A search with twice the effort, from another seed, found a lower form, by over 0.02 J/m², in 3 of 34 films with an ending or moved ions that keep their phase. The largest gain was 0.09 J/m², or 8% of their mean surface energy. The records give the forms so found, but a film with no such start may have missed as much."], "members": [{"member": "n = 1", "note": "A film that we count as having left this phase is 0.28 J/m² lower in r²SCAN+rVV10. Its faces have over 11 μC/cm² of uncancelled charge. The gap of the film is closed in r²SCAN+rVV10, so electrons may have moved between its faces or into empty states. Its k-mesh is then too coarse, so its energies and the vacuum's step are unsure, and no band edge is given. A triplet of the film lies 0.46 eV lower in r²SCAN+rVV10. The values are those without spin. Any faces with which it leaves its phase are passed over, so its faces needn't be those that it has at other thicknesses.", "r²SCAN+rVV10": 431.1, "r²SCAN": 398.3, "PBEsol": 372.2, "LDA": 384.8}, {"member": "n = 2", "note": "Its faces have over 11 μC/cm² of uncancelled charge. The gap of the film is closed in r²SCAN+rVV10, so electrons may have moved between its faces or into empty states. Its k-mesh is then too coarse, so its energies and the vacuum's step are unsure, and no band edge is given.", "r²SCAN+rVV10": 252.2, "r²SCAN": 225.4, "PBEsol": 207.3, "LDA": 204.9}, {"member": "n = 3", "r²SCAN+rVV10": 102.2, "r²SCAN": 82.6, "PBEsol": 73.7, "LDA": 56.6, "one-shot HSE06": 85.6}, {"member": "n = 4", "note": "Its faces have over 11 μC/cm² of uncancelled charge. The gap of the film is closed in r²SCAN+rVV10, so electrons may have moved between its faces or into empty states. Its k-mesh is then too coarse, so its energies and the vacuum's step are unsure, and no band edge is given.", "r²SCAN+rVV10": 123.9, "r²SCAN": 113.3, "PBEsol": 94.3, "LDA": 58.3}], "agreement": {"margin": 3.0, "all methods": {"on_each_member's_sign": {"agree": 4, "disagree": 0}, "on_each_pair's_order": {"agree": 5, "disagree": 0, "too_close_to_tell": 1}}, "r²SCAN against r²SCAN+rVV10": {"on_each_member's_sign": {"agree": 4, "disagree": 0}, "on_each_pair's_order": {"agree": 6, "disagree": 0}, "mean_difference": -22.5, "mean_absolute_difference_as_percent_of_the_mean_size": 9.9, "mean_absolute_difference_in_changes_between_members_as_percent_of_their_mean_size": 6.6}, "PBEsol against r²SCAN+rVV10": {"on_each_member's_sign": {"agree": 4, "disagree": 0}, "on_each_pair's_order": {"agree": 6, "disagree": 0}, "mean_difference": -40.5, "mean_absolute_difference_as_percent_of_the_mean_size": 17.8, "mean_absolute_difference_in_changes_between_members_as_percent_of_their_mean_size": 9.6}, "LDA against r²SCAN+rVV10": {"on_each_member's_sign": {"agree": 4, "disagree": 0}, "on_each_pair's_order": {"agree": 5, "disagree": 0, "too_close_to_tell": 1}, "mean_difference": -51.2, "mean_absolute_difference_as_percent_of_the_mean_size": 22.5, "mean_absolute_difference_in_changes_between_members_as_percent_of_their_mean_size": 5.5}}}, {"quantity": "the energy of the change from the bare film, against free NH3 at 0 K, in eV for each pair of charges", "methods_and_checks": ["Single points, in VASP unless another code is named, on r²SCAN+rVV10 structures that the learned potential PET-MAD searched, at 0 K with static nuclei. One-shot HSE06 is HSE06's energy and levels on r²SCAN+rVV10's orbitals, without self-consistency. It hasn't been checked against measurements. A search with twice the effort, from another seed, found a lower form, by over 0.02 J/m², in 3 of 34 films with an ending or moved ions that keep their phase. The largest gain was 0.09 J/m², or 8% of their mean surface energy. The records give the forms so found, but a film with no such start may have missed as much."], "members": [{"member": "n = 1", "note": "A film that we count as having left this phase is 0.28 J/m² lower in r²SCAN+rVV10. Its faces have over 11 μC/cm² of uncancelled charge. The gap of the film is closed in r²SCAN+rVV10, so electrons may have moved between its faces or into empty states. Its k-mesh is then too coarse, so its energies and the vacuum's step are unsure, and no band edge is given. A triplet of the film lies 0.46 eV lower in r²SCAN+rVV10. The values are those without spin. Any faces with which it leaves its phase are passed over, so its faces needn't be those that it has at other thicknesses.", "r²SCAN+rVV10": -5.031, "r²SCAN": -4.897, "PBEsol": -4.595, "LDA": -4.898}, {"member": "n = 2", "note": "Its faces have over 11 μC/cm² of uncancelled charge. The gap of the film is closed in r²SCAN+rVV10, so electrons may have moved between its faces or into empty states. Its k-mesh is then too coarse, so its energies and the vacuum's step are unsure, and no band edge is given.", "r²SCAN+rVV10": -4.662, "r²SCAN": -4.524, "PBEsol": -4.276, "LDA": -4.608}, {"member": "n = 3", "r²SCAN+rVV10": -4.308, "r²SCAN": -4.158, "PBEsol": -3.919, "LDA": -4.259}, {"member": "n = 4", "note": "Its faces have over 11 μC/cm² of uncancelled charge. The gap of the film is closed in r²SCAN+rVV10, so electrons may have moved between its faces or into empty states. Its k-mesh is then too coarse, so its energies and the vacuum's step are unsure, and no band edge is given.", "r²SCAN+rVV10": -3.101, "r²SCAN": -2.934, "PBEsol": -2.816, "LDA": -3.183}], "agreement": {"margin": 0.03, "all methods": {"on_each_member's_sign": {"agree": 4, "disagree": 0}, "on_each_pair's_order": {"agree": 6, "disagree": 0}}, "r²SCAN against r²SCAN+rVV10": {"on_each_member's_sign": {"agree": 4, "disagree": 0}, "on_each_pair's_order": {"agree": 6, "disagree": 0}, "mean_difference": 0.147, "mean_absolute_difference_as_percent_of_the_mean_size": 3.4, "mean_absolute_difference_in_changes_between_members_as_percent_of_their_mean_size": 1.8}, "PBEsol against r²SCAN+rVV10": {"on_each_member's_sign": {"agree": 4, "disagree": 0}, "on_each_pair's_order": {"agree": 6, "disagree": 0}, "mean_difference": 0.374, "mean_absolute_difference_as_percent_of_the_mean_size": 8.7, "mean_absolute_difference_in_changes_between_members_as_percent_of_their_mean_size": 7.4}, "LDA against r²SCAN+rVV10": {"on_each_member's_sign": {"agree": 4, "disagree": 0}, "on_each_pair's_order": {"agree": 6, "disagree": 0}, "mean_difference": 0.0385, "mean_absolute_difference_as_percent_of_the_mean_size": 1.9, "mean_absolute_difference_in_changes_between_members_as_percent_of_their_mean_size": 10.6}}}, {"quantity": "the vacuum's level beside the polarisation's negative face, over that beside its positive one, in eV", "methods_and_checks": ["Single points, in VASP unless another code is named, on r²SCAN+rVV10 structures that the learned potential PET-MAD searched, at 0 K with static nuclei. One-shot HSE06 is HSE06's energy and levels on r²SCAN+rVV10's orbitals, without self-consistency. It hasn't been checked against measurements. A search with twice the effort, from another seed, found a lower form, by over 0.02 J/m², in 3 of 34 films with an ending or moved ions that keep their phase. The largest gain was 0.09 J/m², or 8% of their mean surface energy. The records give the forms so found, but a film with no such start may have missed as much. With hydrogen on the faces, the levels depend on which of several nearly tied arrangements is lowest. In 33 of our first 94 watered films with several forms, those within 0.1 eV of each other differed by over 0.5 eV in the vacuum's step, and by up to 1.9 eV, or 30% of an ionisation energy."], "members": [{"member": "n = 1", "note": "A film that we count as having left this phase is 0.28 J/m² lower in r²SCAN+rVV10. Its faces have over 11 μC/cm² of uncancelled charge. The gap of the film is closed in r²SCAN+rVV10, so electrons may have moved between its faces or into empty states. Its k-mesh is then too coarse, so its energies and the vacuum's step are unsure, and no band edge is given. A triplet of the film lies 0.46 eV lower in r²SCAN+rVV10. The values are those without spin. Any faces with which it leaves its phase are passed over, so its faces needn't be those that it has at other thicknesses.", "r²SCAN+rVV10": 2.54, "r²SCAN": 2.57, "PBEsol": 2.43, "LDA": 2.49}, {"member": "n = 2", "note": "Its faces have over 11 μC/cm² of uncancelled charge. The gap of the film is closed in r²SCAN+rVV10, so electrons may have moved between its faces or into empty states. Its k-mesh is then too coarse, so its energies and the vacuum's step are unsure, and no band edge is given.", "r²SCAN+rVV10": 3.38, "r²SCAN": 3.42, "PBEsol": 3.09, "LDA": 3.06}, {"member": "n = 3", "r²SCAN+rVV10": -1.42, "r²SCAN": -1.44, "PBEsol": -1.4, "LDA": -1.37}, {"member": "n = 4", "note": "Its faces have over 11 μC/cm² of uncancelled charge. The gap of the film is closed in r²SCAN+rVV10, so electrons may have moved between its faces or into empty states. Its k-mesh is then too coarse, so its energies and the vacuum's step are unsure, and no band edge is given.", "r²SCAN+rVV10": -3.55, "r²SCAN": -3.69, "PBEsol": -3.44, "LDA": -3.46}], "agreement": {"margin": 0.05, "all methods": {"on_each_member's_sign": {"agree": 4, "disagree": 0}, "on_each_pair's_order": {"agree": 6, "disagree": 0}}, "r²SCAN against r²SCAN+rVV10": {"on_each_member's_sign": {"agree": 4, "disagree": 0}, "on_each_pair's_order": {"agree": 6, "disagree": 0}, "mean_difference": -0.0225, "mean_absolute_difference_as_percent_of_the_mean_size": 2.1, "mean_absolute_difference_in_changes_between_members_as_percent_of_their_mean_size": 2.4}, "PBEsol against r²SCAN+rVV10": {"on_each_member's_sign": {"agree": 4, "disagree": 0}, "on_each_pair's_order": {"agree": 6, "disagree": 0}, "mean_difference": -0.0675, "mean_absolute_difference_as_percent_of_the_mean_size": 4.9, "mean_absolute_difference_in_changes_between_members_as_percent_of_their_mean_size": 5.4}, "LDA against r²SCAN+rVV10": {"on_each_member's_sign": {"agree": 4, "disagree": 0}, "on_each_pair's_order": {"agree": 6, "disagree": 0}, "mean_difference": -0.0575, "mean_absolute_difference_as_percent_of_the_mean_size": 4.7, "mean_absolute_difference_in_changes_between_members_as_percent_of_their_mean_size": 5.4}}}, {"quantity": "the polar shift in the film's middle, as a percentage of the crystal's", "methods_and_checks": ["Single points, in VASP unless another code is named, on r²SCAN+rVV10 structures that the learned potential PET-MAD searched, at 0 K with static nuclei. One-shot HSE06 is HSE06's energy and levels on r²SCAN+rVV10's orbitals, without self-consistency. It hasn't been checked against measurements. A search with twice the effort, from another seed, found a lower form, by over 0.02 J/m², in 3 of 34 films with an ending or moved ions that keep their phase. The largest gain was 0.09 J/m², or 8% of their mean surface energy. The records give the forms so found, but a film with no such start may have missed as much. With hydrogen on the faces, the levels depend on which of several nearly tied arrangements is lowest. In 33 of our first 94 watered films with several forms, those within 0.1 eV of each other differed by over 0.5 eV in the vacuum's step, and by up to 1.9 eV, or 30% of an ionisation energy."], "members": [{"member": "n = 1", "note": "A film that we count as having left this phase is 0.28 J/m² lower in r²SCAN+rVV10. Its faces have over 11 μC/cm² of uncancelled charge. The gap of the film is closed in r²SCAN+rVV10, so electrons may have moved between its faces or into empty states. Its k-mesh is then too coarse, so its energies and the vacuum's step are unsure, and no band edge is given. A triplet of the film lies 0.46 eV lower in r²SCAN+rVV10. The values are those without spin. Any faces with which it leaves its phase are passed over, so its faces needn't be those that it has at other thicknesses.", "r²SCAN+rVV10": 91.0}, {"member": "n = 2", "note": "Its faces have over 11 μC/cm² of uncancelled charge. The gap of the film is closed in r²SCAN+rVV10, so electrons may have moved between its faces or into empty states. Its k-mesh is then too coarse, so its energies and the vacuum's step are unsure, and no band edge is given.", "r²SCAN+rVV10": 85.0}, {"member": "n = 3", "r²SCAN+rVV10": 101.0}, {"member": "n = 4", "note": "Its faces have over 11 μC/cm² of uncancelled charge. The gap of the film is closed in r²SCAN+rVV10, so electrons may have moved between its faces or into empty states. Its k-mesh is then too coarse, so its energies and the vacuum's step are unsure, and no band edge is given.", "r²SCAN+rVV10": 110.0}]}]}